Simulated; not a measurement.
{"material": "P6₃/mmc Re(0001) on P2₁/m V₂O₅(001)", "family": "metals on semiconductors and insulators", "design": {"substrate": "V2O5", "film": "Re", "fit": 1}, "method": "One abrupt interface between two stoichiometric slabs in vacuum, at 0 K, with the film strained to the substrate. Indices are on the axes of each space group's standard setting. Each crystal was relaxed beforehand in r²SCAN+rVV10 in VASP. The learned potential PET-MAD ranked its faces and endings, and with D3 chose the arrangement, and but for magnetic metals and some other magnets set the film's thinning and inner displacements and each slab's far face, which DFT holds as they are. r²SCAN+rVV10 in our DFT code (PAW, 480 eV, dipole correction) relaxed up to 6 Å on each side of the interface, and the same atoms of each slab alone, for up to three pairs of endings. The values are those of the pair with the highest work of separation less the cost of its two cuts, which is the potential's less what the bare slabs gain in DFT. Band edges are those of the unstrained bulk crystals in HSE06, plus any spin–orbit shift from r²SCAN in VASP, lined up by the atoms' potentials in each slab's middle, and followed to the interface along any field there.", "check_against_measurements": {"summary": "The barriers were compared with published measurements on 249 pairs, whatever face was measured and with a pair's two barriers related by its measured gap, and were 0.45 eV off for electrons and 0.53 for holes (root mean square), with the largest misses on wide gaps. Their differences between two substrates under one metal beat predicting none, though for electrons only narrowly without the gaps of over 5 eV, but those between two metals on one substrate didn't: they were 0.44 eV off against 0.38, though 70% of those measured at 0.2 eV or more had the right sign. The works were compared with those of 62 pairs, mostly from liquid drops on ceramics or glass and then raised by 28% (the median by which the solid metals' calculated surface energies exceed their liquids' measured surface tensions), and were 0.76 J/m² too high on average, most of all on nitrides, SiC and diamond, and their differences were worse than predicting none (1.04 against 0.54 J/m²). The dipole is unchecked. Where two metals' barriers were calculated to differ by 0.65 eV or more, the measured difference was typically a third of that, so a ranking of metals is the calculation's, and may not hold in real contacts. The 25 electron barriers that were calculated at 0.6 eV or less, with 1.5 eV or more for holes, were 0.5 eV too low on average. About a fifth of the library was added after this comparison: most of its magnets, ordered alloys and semimetals, every crystal of over 24 atoms, and those with Pr, Nd or a noble gas. Eleven electron barriers with those metals, seven of them Cr's, were then 0.77 eV off, or 0.43 without Cr on BN, which was 2.2 eV too low. Three more were stopped unfinished.", "properties": {"electron barrier": {"bar": "missed, with an error in a change of substrate of 0.63 eV, against a bar of 0.40 and 1.31 for predicting no change", "least_change_taken_as_resolved": "0.65 eV"}, "hole barrier": {"bar": "missed, with an error in a change of substrate of 0.80 eV, against a bar of 0.40 and 1.71 for predicting no change", "least_change_taken_as_resolved": "0.8 eV"}}, "failed": {"a barrier's change between two metals on one substrate": "an error of 0.44 eV, against a bar of 0.40 and 0.38 for predicting no change", "work of separation": "an error in a change of 1.04 J/m², against a bar of 0.45 and 0.54 for predicting no change"}}, "known_limit": "Against measurements of liquid metals on crystals with a gap, this method's works of separation did worse than predicting no change. They are those of ideal, clean faces, and can be many times the measured ones, above all on diamond, SiC and nitrides.", "warnings": ["Nothing tests how far the two crystals would react in time, or whether this interface could be grown. Other faces, endings or oxygen contents can give very different values."], "caution": "Some of these results are doubtful; see the notes after them.", "substrate": {"formula": "V2O5", "space_group": "P2_1/m", "lattice_lengths_A": [6.248, 3.549, 6.996], "face": "(001)", "cells_in_the_ending": 1, "outer_planes_before_relaxing": "O, VO at 1.5 Å, O₂ at 2.2 Å, V at 2.8 Å", "on_the_relaxed_bare_face": "each element's outermost atom lies at a depth of 0.0 Å for O and 1.5 Å for V", "hse06_gap_eV": 2.83, "r2scan_rvv10_gap_without_spin_orbit_coupling_eV": 1.75, "spin_orbit_coupling_included": false, "bare_ionisation_energy_eV": 9.77, "bare_electron_affinity_eV": 6.94}, "film": {"formula": "Re", "space_group": "P6_3/mmc", "lattice_lengths_A": [2.751, 2.751, 4.448], "face": "(0001)", "cells_in_the_ending": 1, "outer_planes_before_relaxing": "Re, Re at 2.2 Å", "note": "The lattice lengths are the unstrained crystal's, and the bare levels the strained film's.", "bare_work_function_eV": 5.21}, "fit": "7 cells of Re(0001) on 2 of V₂O₅(001), with [1-540] along [010], in 44.4 Å² and 126 atoms; the film is strained by −0.9% and −2.5% in the plane and +1.0% along its normal", "values": {"electron_barrier_eV": 0.29, "hole_barrier_eV": 2.54, "work_of_separation_J_per_m2": 2.06, "shortest_distance_across_A": 1.96, "interface_dipole_eV": -2.02}, "standard_errors": {"electron_barrier_eV": 0.2, "hole_barrier_eV": 0.2, "interface_dipole_eV": 0.2}, "definitions": {"electron_barrier_eV": "The substrate's conduction edge less the Fermi level.", "hole_barrier_eV": "The Fermi level less the substrate's valence edge.", "work_of_separation_J_per_m2": "The energy to part the interface into two relaxed slabs, with the film still strained.", "shortest_distance_across_A": "The shortest distance between an atom of the substrate and one of the film.", "interface_dipole_eV": "How far joining raises the film's levels against the substrate's, from where a common vacuum level puts them.", "standard_errors": "Rough allowances for tied endings, a field in a slab, charge in r²SCAN's bands or a semimetal's gap on the k-mesh. They aren't statistical, and leave out the method's own error."}, "search": ["the learned potential PET-MAD, with D3's dispersion, relaxed 32 placings, and has a work of separation of 2.35 J/m² for this one", "V₂O₅ ends, before relaxing and in one cell of its face, in O, VO at 1.5 Å, O₂ at 2.2 Å, V at 2.8 Å", "Re ends, before relaxing and in one cell of its face, in Re, Re at 2.2 Å"], "other_endings": [], "bonding": "shortest distance across 1.96 Å (Re–O, the film's atom first); contacts within 1.17 times their covalent radii and 0.7 Å of both atoms' shortest: Re–O 20.3 per nm² at 1.96–2.29 Å, Re–V 2.3 per nm² at 2.56 Å", "structure": {"cell_A": [[-7.098, 0.0, 0.0], [-3.549, -6.248, 0.0], [0.0, 0.0, 46.08]], "symbols": "O O V O O V O O V O O V O O O O V O O V O O V O O V O O O O V O O V O O V O O V O O O O V O O V O O V O O V O O O O V O O V O O V O O V O O O O V O O V O O V O O V O O Re Re Re Re Re Re Re Re Re Re Re Re Re Re Re Re Re Re Re Re Re Re Re Re Re Re Re Re Re Re Re Re Re Re Re Re Re Re Re Re Re Re", "substrate_atoms": 84, "positions_from_the_learned_potential_A": [[-4.43, -4.37, 6.59], [-4.44, -0.36, 7.98], [-4.43, -4.76, 8.1], [-6.21, -4.74, 8.71], [-4.44, -2.87, 8.84], [-4.44, -1.34, 9.4], [-6.21, -1.04, 9.86], [-4.44, -5.43, 10.34], [-6.21, -5.11, 10.78], [-6.21, -3.58, 11.31], [-4.44, -1.72, 11.48], [-6.21, -1.68, 12.09], [-6.21, -6.1, 12.21], [-4.44, -4.3, 13.59], [-6.21, -2.1, 13.6], [-4.44, -0.3, 14.97], [-4.44, -4.69, 15.11], [-6.21, -4.69, 15.71], [-4.44, -2.82, 15.86], [-4.44, -1.27, 16.4], [-6.21, -0.96, 16.87], [-4.44, -5.4, 17.31], [-6.21, -5.09, 17.78], [-6.21, -3.54, 18.31], [-4.44, -1.67, 18.47], [-6.21, -1.67, 19.07], [-6.21, -6.06, 19.21], [-4.44, -4.26, 20.58], [-6.21, -2.06, 20.59], [-4.41, -0.24, 22.04], [-4.45, -4.58, 22.1], [-6.21, -4.64, 22.76], [-4.44, -2.78, 22.87], [-4.43, -1.23, 23.4], [-6.2, -0.93, 23.97], [-4.44, -5.34, 24.48], [-6.22, -5.03, 24.72], [-6.31, -3.53, 25.44], [-4.43, -1.66, 25.47], [-6.16, -1.7, 25.96], [-6.25, -6.04, 26.28], [-4.33, -3.89, 27.17], [-7.98, -4.37, 6.59], [-0.89, -0.36, 7.98], [-7.98, -4.76, 8.1], [-9.76, -4.74, 8.71], [-7.99, -2.87, 8.84], [-0.89, -1.34, 9.4], [-2.66, -1.04, 9.86], [-7.99, -5.43, 10.34], [-9.76, -5.11, 10.78], [-2.66, -3.58, 11.31], [-7.99, -1.72, 11.48], [-2.66, -1.68, 12.09], [-9.76, -6.1, 12.21], [-7.99, -4.3, 13.59], [-2.66, -2.1, 13.6], [-0.89, -0.3, 14.97], [-7.99, -4.69, 15.11], [-9.76, -4.69, 15.71], [-7.99, -2.82, 15.86], [-0.89, -1.27, 16.4], [-2.66, -0.96, 16.87], [-7.99, -5.4, 17.31], [-9.76, -5.09, 17.78], [-2.66, -3.54, 18.31], [-7.99, -1.67, 18.47], [-2.66, -1.67, 19.07], [-9.76, -6.06, 19.21], [-7.99, -4.26, 20.58], [-2.66, -2.06, 20.59], [-0.89, -0.23, 22.06], [-7.97, -4.59, 22.1], [-2.66, -4.68, 22.72], [-7.97, -2.79, 22.88], [-0.88, -1.24, 23.41], [-2.65, -0.95, 23.97], [-7.99, -5.41, 24.43], [-9.76, -5.02, 24.62], [-2.64, -3.46, 25.07], [-7.93, -1.52, 25.44], [-2.58, -1.68, 25.92], [-9.7, -6.0, 26.57], [-1.84, -3.0, 27.22], [-1.83, -2.97, 39.49], [-8.43, -4.45, 37.33], [-1.83, -2.97, 35.05], [-8.43, -4.46, 32.8], [-1.82, -2.96, 30.58], [-8.35, -4.51, 28.45], [-1.32, -0.29, 39.49], [-7.92, -1.77, 37.33], [-1.32, -0.29, 35.05], [-7.92, -1.77, 32.79], [-1.35, -0.28, 30.52], [-7.89, -1.77, 28.4], [-6.39, -2.08, 39.49], [-5.89, -3.56, 37.33], [-6.39, -2.07, 35.05], [-5.9, -3.55, 32.81], [-6.36, -2.06, 30.52], [-5.89, -3.54, 28.36], [-9.44, -5.65, 39.49], [-5.38, -0.88, 37.33], [-9.43, -5.64, 35.05], [-5.39, -0.88, 32.83], [-9.46, -5.65, 30.54], [-5.38, -0.85, 28.25], [-3.86, -1.18, 39.49], [-3.36, -2.67, 37.33], [-3.86, -1.18, 35.05], [-3.36, -2.67, 32.8], [-3.87, -1.16, 30.6], [-3.39, -2.61, 28.43], [-6.9, -4.75, 39.49], [-6.4, -6.24, 37.33], [-6.9, -4.75, 35.05], [-6.39, -6.24, 32.83], [-6.89, -4.76, 30.56], [-6.4, -6.24, 28.23], [-4.37, -3.86, 39.49], [-3.86, -5.34, 37.33], [-4.36, -3.86, 35.05], [-3.87, -5.35, 32.8], [-4.37, -3.88, 30.56], [-3.83, -5.43, 28.33]], "relaxed_positions_A": [[-4.43, -4.37, 6.59], [-4.44, -0.36, 7.98], [-4.43, -4.76, 8.1], [-6.21, -4.74, 8.71], [-4.44, -2.87, 8.84], [-4.44, -1.34, 9.4], [-6.21, -1.04, 9.86], [-4.44, -5.43, 10.34], [-6.21, -5.11, 10.78], [-6.21, -3.58, 11.31], [-4.44, -1.72, 11.48], [-6.21, -1.68, 12.09], [-6.21, -6.1, 12.21], [-4.44, -4.3, 13.59], [-6.21, -2.1, 13.6], [-4.44, -0.3, 14.97], [-4.44, -4.69, 15.11], [-6.21, -4.69, 15.71], [-4.44, -2.82, 15.86], [-4.44, -1.27, 16.4], [-6.21, -0.96, 16.87], [-4.44, -5.4, 17.31], [-6.21, -5.09, 17.78], [-6.21, -3.54, 18.31], [-4.44, -1.67, 18.47], [-6.21, -1.67, 19.07], [-6.21, -6.06, 19.21], [-4.44, -4.26, 20.58], [-6.21, -2.06, 20.59], [-4.4, -0.23, 22.05], [-4.44, -4.58, 22.1], [-6.21, -4.62, 22.75], [-4.42, -2.77, 22.86], [-4.43, -1.23, 23.42], [-6.19, -0.91, 23.98], [-4.43, -5.36, 24.47], [-6.22, -5.03, 24.7], [-6.31, -3.53, 25.41], [-4.43, -1.68, 25.43], [-6.14, -1.72, 26.0], [-6.26, -6.06, 26.28], [-4.38, -3.92, 27.21], [-7.98, -4.37, 6.59], [-0.89, -0.36, 7.98], [-7.98, -4.76, 8.1], [-9.76, -4.74, 8.71], [-7.99, -2.87, 8.84], [-0.89, -1.34, 9.4], [-2.66, -1.04, 9.86], [-7.99, -5.43, 10.34], [-9.76, -5.11, 10.78], [-2.66, -3.58, 11.31], [-7.99, -1.72, 11.48], [-2.66, -1.68, 12.09], [-9.76, -6.1, 12.21], [-7.99, -4.3, 13.59], [-2.66, -2.1, 13.6], [-0.89, -0.3, 14.97], [-7.99, -4.69, 15.11], [-9.76, -4.69, 15.71], [-7.99, -2.82, 15.86], [-0.89, -1.27, 16.4], [-2.66, -0.96, 16.87], [-7.99, -5.4, 17.31], [-9.76, -5.09, 17.78], [-2.66, -3.54, 18.31], [-7.99, -1.67, 18.47], [-2.66, -1.67, 19.07], [-9.76, -6.06, 19.21], [-7.99, -4.26, 20.58], [-2.66, -2.06, 20.59], [-0.9, -0.23, 22.07], [-7.98, -4.59, 22.1], [-2.66, -4.68, 22.72], [-7.98, -2.77, 22.88], [-0.87, -1.23, 23.43], [-2.64, -0.93, 24.0], [-7.99, -5.41, 24.42], [-9.76, -5.04, 24.67], [-2.65, -3.48, 25.1], [-7.93, -1.54, 25.47], [-2.59, -1.68, 25.96], [-9.7, -6.01, 26.57], [-1.85, -3.01, 27.24], [-1.85, -3.01, 39.49], [-8.45, -4.49, 37.33], [-1.85, -3.0, 35.06], [-8.45, -4.49, 32.85], [-1.85, -3.01, 30.57], [-8.39, -4.53, 28.46], [-1.34, -0.33, 39.49], [-7.94, -1.81, 37.33], [-1.34, -0.33, 35.06], [-7.94, -1.81, 32.84], [-1.38, -0.32, 30.54], [-7.92, -1.79, 28.45], [-6.41, -2.11, 39.49], [-5.91, -3.6, 37.33], [-6.41, -2.11, 35.06], [-5.92, -3.6, 32.85], [-6.4, -2.11, 30.55], [-5.94, -3.59, 28.39], [-9.45, -5.68, 39.49], [-5.4, -0.92, 37.33], [-9.45, -5.68, 35.06], [-5.41, -0.91, 32.88], [-9.47, -5.69, 30.54], [-5.43, -0.87, 28.32], [-3.88, -1.22, 39.49], [-3.38, -2.7, 37.33], [-3.88, -1.22, 35.06], [-3.38, -2.69, 32.83], [-3.89, -1.2, 30.59], [-3.42, -2.64, 28.45], [-6.92, -4.79, 39.49], [-6.42, -6.27, 37.33], [-6.92, -4.79, 35.06], [-6.42, -6.27, 32.89], [-6.91, -4.81, 30.54], [-6.42, -6.29, 28.22], [-4.38, -3.9, 39.49], [-3.88, -5.38, 37.33], [-4.38, -3.9, 35.06], [-3.89, -5.38, 32.86], [-4.39, -3.92, 30.55], [-3.88, -5.44, 28.38]], "largest_force_eV_per_A": 0.036}, "notes_on_the_results": {"warnings": ["The Fermi level has reached r²SCAN's own conduction band, whose carriers hold it back, so the barriers are less sure. The edges are read just behind the relaxed atoms.", "The joined cell has rearranged, moving an atom of O in V₂O₅ by 2.7 Å, and another search could end elsewhere.", "The crystals have begun to react or mix, and the values include that. These atoms have lost at least half of their shortest bonds to their own crystal, and are bonded to the other: 1 O of V₂O₅ (from V to Re)."]}, "run_times": ["structure search with the learned potential PET-MAD and D3 (126 atoms): 395 s on 16 vCPUs (AMD EPYC).", "r²SCAN+rVV10 potentials and edges of a bulk crystal in our DFT code (14 atoms): 6 s on 16 vCPUs (AMD EPYC).", "HSE06 band edges of a bulk crystal in our DFT code (14 atoms): 11 s on 16 vCPUs (AMD EPYC).", "r²SCAN+rVV10 relaxation of a slab in our DFT code, 3 runs (42 to 126 atoms): 74 to 1,544 s each on 16 vCPUs (AMD EPYC, Intel Xeon).", "r²SCAN+rVV10 single point of a slab in our DFT code (126 atoms): 272 s on 60 vCPUs (Intel Xeon).", "r²SCAN+rVV10 single point of a slab in our DFT code, 2 runs (42 to 84 atoms): 62 to 84 s each on 16 vCPUs (AMD EPYC, Intel Xeon)."]}